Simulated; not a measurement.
{"reaction": "Si(OCH3)3(CH2CH2CH3) + Si(NH2)4 → Si(NH2)3(NHSi(OCH3)2(CH2CH2CH3)) + CH3OH", "site": "Si(NH2)4 stands for an amino group. The surface is silicon nitride.", "what": "Exchange. It breaks Si–O and H–N, and makes Si–N and H–O.", "about": "In area-selective deposition, unwanted growth often starts at a few sites or flaws of the surface that should stay bare. This is one first reaction at such a site, of a precursor, a fragment of one, an inhibitor, a co-reactant or a by-product. The second reactant is a small molecule that stands for one site of a surface, and its other groups only cap the bonds that would go on into the solid. It's free in the gas, so it lacks the solid's stiffness, crowding and neighbouring sites, and a cap that bends round and binds can set a value or a trend. Each molecule is taken as a monomer, though some dimerise, as many of Al's do. The entropies and rates are those of two free molecules, so they don't give a chance of sticking to a surface. The reaction was listed by rule, so the same pair may react faster in another way, and its molecules may never have been made. A complex may be held by a cap, and needn't be the lowest. Formulas show which atoms were joined at the start, and no multiple bonds.", "method": {"program": "PySCF 2.15.1, in Gaussian basis sets with density fitting. Elements beyond Kr have scalar-relativistic core potentials, and lighter ones no relativity.", "search": "The learned potential OrbMol-v2 searched each molecule's shapes, conformers and spins. It sought the path from random guesses with the bonds half made, and by drawing the free molecules together, and followed each saddle down on both sides. Isomers of one complex are taken to interconvert freely.", "structures": "The lowest few forms of each molecule and the lowest path's saddles were relaxed in ωB97X-D3(BJ), in def2-TZVP with def2-SVP on C and H. So were that path's intermediates, and the reactants' complex and the deepest one where the potential binds them by over 34 kJ/mol, in one whole spin. That functional also gave the harmonic vibrations (by finite differences), the dipoles, the Mayer bond orders and the Hirshfeld charges, whose free atoms are spherical, spin-restricted Hartree–Fock ones.", "energies": "Single points on those structures in def2-TZVPD, with no counterpoise correction. ωB97M-V is the main method, and each molecule has the spin that is lowest in it. Open shells are unrestricted, and so is a singlet saddle, pair's complex or molecule with a partly filled d shell, where ωB97X-D3(BJ) finds that lower. Those states were tested for stability only in that functional, from which the others start. The d⁰ molecules of Cr, Ru and Os were tested too, unless a doubt says otherwise, but are taken as open shells only where all four functionals prefer that by 8 kJ/mol or more, since exact exchange favours it. Other singlet molecules are restricted and untested. r²SCAN has no exact exchange, and usually puts barriers too low. Spin–orbit coupling is left out, but for the levels of free O, OH and halogen atoms, which are from separate first-order PBE0 runs in our DFT code.", "thermal_terms": "Ideal gases at 1 bar, of rigid rotors with unscaled harmonic vibrations, each in one conformer. The entropy of modes under about 100 cm⁻¹ is damped by Grimme's formula. All the methods share these terms.", "rates": "Transition-state theory from the free reactants over each saddle, with Eckart's tunnelling. That is in series with their meeting, as hard spheres 5 Å across, and with the products' parting, by detailed balance with such a meeting (or for a single product, with its falling apart at kT/h). They're forward rates, in the limit of high pressure, with any complex in a steady state. An error of 10 kJ/mol changes one eightfold at 300 °C. The shared entropies' error can be tenfold too, and isn't in the spread."}, "known_errors": ["Against measurements on small molecules, ωB97M-V missed three of our five marks. Its reaction enthalpies are off by 7 kJ/mol on average (8%) in 27 cases with no transition metal, which passed, and by 20 (24%) in 14 with one, which missed. Its 16 rates of abstraction are off threefold on average, which passed. Its 12 other rates are off twentyfold, and their changes between like cases by 106%, which missed. The worst are its only two of transition metals: Ti(NMe2)4 with NH3 is ten million times too slow, for no known reason, and Fe(CO)4 with H2, which changes spin, 20,000 times too fast. Its 20 activation energies are off by 7 kJ/mol (42%), which missed. In that order CCSD(T), which lacks that Ti case, is off by 6%, 16%, elevenfold, eightfold and 21%. Four more cases have no calculated rate. Nearly all the rates are of silanes and germanes, and none is of Mo, W, Ru, Rh or Ir, nor of an exchange between centres, a silylation, an addition to an oxo or a transfer of O.", "In 47 random cases with a rate, most of them small, a separate search from other random starts gave one over ten times higher in 1 (2%), by 300,000 times, and over ten times lower in 2.", "DFT refines only the potential's lowest saddle for a stage, unless that fails. ", "No site's model was checked against a measurement on a surface. So a small difference between two sites may be chance."], "molecules": {"Si(OCH3)3(CH2CH2CH3)": {"spin": "singlet", "reacting_bonds": ["Si–O 1.64 Å, order 1.21"], "charges_e": ["Si +0.51"], "dipole_D": 1.36, "symmetry_number": 1}, "Si(NH2)4": {"spin": "singlet", "reacting_bonds": ["H–N 1.01 Å, order 0.95"], "dipole_D": 0.01, "symmetry_number": 4}, "Si(NH2)3(NHSi(OCH3)2(CH2CH2CH3))": {"spin": "singlet", "reacting_bonds": ["Si–N 1.71 Å, order 1.17"], "charges_e": ["Si +0.50"], "dipole_D": 0.82, "symmetry_number": 1}, "CH3OH": {"spin": "singlet", "reacting_bonds": ["H–O 0.96 Å, order 0.98"], "dipole_D": 1.78, "symmetry_number": 1}}, "reaction_enthalpy_at_298_K_kJ_mol": {"ωB97M-V": 30.1, "PW6B95-D3(BJ)": 29.7, "PBE0-D3(BJ)": 25.1, "r²SCAN-D4": 32.0, "range": "6.9 kJ/mol, 24% of their mean size", "signs": "agree"}, "of_which_zero_point_kJ_mol": -1.1, "reaction_entropy_at_298_K_J_mol_K": -11.5, "ωB97M-V_reaction_free_energy_at_1_bar_kJ_mol": {"100 °C": 34.6, "200 °C": 36.0, "300 °C": 37.5, "400 °C": 39.1}, "paths": [{"whole_spin": "singlet", "tries": 200, "path": "The lowest found. A lower one may exist.", "stages": [{"saddle_between": "the reactants' complex and the products' complex, by descents on the potential, whose saddle is like this one", "imaginary_mode_cm-1": "1127i", "enthalpy_over_the_free_reactants_at_298_K_kJ_mol": {"ωB97M-V": 105.0, "PW6B95-D3(BJ)": 103.6, "PBE0-D3(BJ)": 96.3, "r²SCAN-D4": 97.1, "range": "8.7 kJ/mol, 9% of their mean size", "signs": "agree"}, "of_which_zero_point_kJ_mol": -1.8, "entropy_at_298_K_J_mol_K": -209.7, "parting": ["Si–O 2.04 Å, order 0.55", "H–N 1.24 Å, order 0.47"], "forming": ["Si–N 1.86 Å, order 0.87", "H–O 1.24 Å, order 0.42"], "charge_on_the_first_reactants_atoms_e": -0.14, "structure_Å": "C 0.00 0.00 0.00; H -0.22 -0.60 0.90; H -0.60 -0.41 -0.83; H -0.34 1.03 0.19; C 1.49 -0.04 -0.33; H 1.69 0.56 -1.23; H 2.06 0.44 0.49; C 2.02 -1.46 -0.54; H 3.11 -1.43 -0.73; H 1.90 -2.05 0.38; Si 1.28 -2.51 -1.91; O 1.56 -3.99 -1.10; C 1.32 -5.23 -1.71; H 2.21 -5.60 -2.26; H 1.07 -5.98 -0.94; H 0.47 -5.20 -2.42; O -0.34 -2.63 -2.22; C -1.28 -3.29 -1.39; H -1.86 -4.01 -1.98; H -0.79 -3.82 -0.56; H -1.98 -2.55 -0.97; O 1.27 -0.90 -3.16; C 0.18 -0.12 -3.61; H -0.76 -0.70 -3.61; H 0.37 0.25 -4.63; H 0.04 0.76 -2.95; N 2.28 -2.92 -3.42; H 1.95 -3.77 -3.87; H 1.78 -1.84 -3.79; Si 4.05 -2.85 -3.34; N 4.47 -3.87 -2.03; H 5.42 -4.03 -1.77; H 3.82 -3.96 -1.26; N 4.89 -3.48 -4.68; H 5.09 -4.46 -4.78; H 5.03 -2.95 -5.53; N 4.33 -1.16 -3.32; H 5.23 -0.76 -3.15; H 3.57 -0.53 -3.11"}], "lowest_complexes_found": [{"what": "the products' complex", "enthalpy_over_the_free_reactants_at_298_K_kJ_mol": {"ωB97M-V": -3.3, "PW6B95-D3(BJ)": -1.9, "PBE0-D3(BJ)": -10.3, "r²SCAN-D4": -3.5, "range": "8.4 kJ/mol, of values near zero", "signs": "too near zero to tell"}, "entropy_at_298_K_J_mol_K": -167.6, "parting": ["Si–O 5.56 Å, order 0.00", "H–N 3.38 Å, order 0.00"], "forming": ["Si–N 1.71 Å, order 1.17", "H–O 0.98 Å, order 0.94"], "charge_on_the_first_reactants_atoms_e": -0.07}]}], "rates": {"°C": [100, 200, 300, 400], "log10_rate_constant_cm3_per_molecule_and_s": {"ωB97M-V": [-31.6, -28.5, -26.4, -24.8], "PW6B95-D3(BJ)": [-31.5, -28.3, -26.3, -24.7], "PBE0-D3(BJ)": [-30.4, -27.5, -25.6, -24.2], "r²SCAN-D4": [-30.5, -27.6, -25.7, -24.2], "range": [1.2, 1.0, 0.8, 0.6]}, "ωB97M-V_log10_chance_per_collision": [-22.1, -19.0, -16.9, -15.4], "ωB97M-V_limited_at_300_°C_by": "a saddle", "ωB97M-V_tunnelling_factor_at_the_highest_saddle": [2.5, 1.7, 1.4, 1.3]}, "run_times": ["search over shapes, conformers and spins, with the learned potential OrbMol-v2, 2 runs (26 to 33 atoms): 118 to 208 s each on 16 vCPUs (AMD EPYC, Intel Xeon).", "ωB97X-D3(BJ) relaxations and vibrations, and single points in four functionals, in PySCF, 2 runs (13 to 26 atoms): 249 to 1,726 s each on 8 vCPUs (AMD EPYC).", "search over shapes, conformers and spins, with the learned potential OrbMol-v2, 2 runs (6 to 13 atoms): 12 to 44 s each on 4 vCPUs (AMD EPYC).", "ωB97X-D3(BJ) relaxations and vibrations, and single points in four functionals, in PySCF (33 atoms): 8,856 s on 16 vCPUs (AMD EPYC).", "ωB97X-D3(BJ) relaxations and vibrations, and single points in four functionals, in PySCF (6 atoms): 31 s on 4 vCPUs (AMD EPYC).", "search for a reaction's path, with the learned potential OrbMol-v2, 2 runs (39 atoms): 2,009 to 2,354 s each on 16 vCPUs (AMD EPYC).", "ωB97X-D3(BJ) saddle search and vibrations, and single points in four functionals, in PySCF (39 atoms): 4,526 s on 32 vCPUs (Intel Xeon).", "ωB97X-D3(BJ) relaxation of a complex, its vibrations, and single points in four functionals, in PySCF (39 atoms): 6,932 s on 32 vCPUs (Intel Xeon)."]}